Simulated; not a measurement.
{"formula": "Rb2Cd2PoO6", "space_group": "C2/m", "property": "effective masses", "method": {"name": "r²SCAN without spin–orbit coupling or phonons, as the bare bands' conductivity masses, averaged over each edge's carriers at 300 K", "program": "The DFT code and BoltzTraP2 26.3.1"}, "notes": ["A carrier's mass is the harmonic mean over directions.", "The distance to the next band is the least at one k-point, among the states within 0.1 eV of the edge.", "Spin–orbit coupling on its heavy atoms can change the masses markedly.", "Coordinates of k are in the reciprocal axes of the conventional cell.", "The remaining notes are on the crystal's structure and ground state.", "Nearly all the compounds of Po from which the hull is built are copies of like elements' compounds, so a missing competing phase is likelier than usual.", "The gap of an oxide of Zn, Cd, In or tetravalent Sn in r²SCAN is often half the real one."], "caution": "Some of these results are doubtful; see the notes after them.", "structure": {"cell": {"a": 5.892, "b": 9.971, "c": 6.909, "beta": 108.87}, "sites": [["Rb", "4g", 0, 0.1767, 0], ["Cd", "4h", 0, 0.3356, 0.5], ["Po", "2c", 0, 0, 0.5], ["O", "4i", 0.2304, 0, 0.3282], ["O", "8j", 0.2108, 0.1507, 0.675]], "relaxed_in": "r²SCAN", "starting_structure": "a guess, made by putting other elements into another crystal's structure, with its cell estimated from like compounds, by learned potentials and a fit to DFT's volumes"}, "values": {"electron_mass_mₑ": 0.51, "electron_masses_by_direction_mₑ": {"along b": 0.45, "at 7° from the normal to the bc plane": 0.47, "at 7° from c": 0.64}, "electron_density_of_states_mass_mₑ": 0.49, "effective_density_of_conduction_states_at_300_K_per_cm3": 8.7e+18, "conduction_bottom_at": "Γ", "distance_to_the_next_conduction_band_eV": 3.04, "hole_mass_mₑ": 5.6, "hole_masses_by_direction_mₑ": {"along b": 2.6, "at 8° from a": 8.1, "at 8° from the normal to the ab plane": 31}, "hole_density_of_states_mass_mₑ": 11, "effective_density_of_valence_states_at_300_K_per_cm3": 9.7e+20, "valence_top_at": "near k = (0.22, 1, −0.23)", "distance_to_the_next_valence_band_eV": 0.08}, "ground_state": {"method": "r²SCAN", "program": "dft", "energy_above_hull_meV_per_atom": 0, "magnetic_order": "none"}, "notes_on_the_results": {"notes": ["The gap of these bands, 1.46 eV, is well under HSE06's with spin–orbit coupling, 2.48, so their edges may be other states than the real ones, or have other shapes."], "on_the_method": {"known_error": "We have no test on bands as narrow as its holes', whose masses depend strongly on the functional, and whose real carriers often hop as small polarons."}}, "run_times": {"this_property": ["r²SCAN single point with band energies, 2 runs (11 atoms, 48 k-points): 12 s (bands at 1 k-point) and 32 s (bands at 88 k-points) on 4 vCPUs (Intel Xeon).", "r²SCAN single point with band energies, 4 runs (11 atoms, 48 k-points): from 21 s to 31 s (both of those: bands at 320 k-points) on 16 vCPUs (Intel Xeon), summing to 1.7 min.", "BoltzTraP2, band interpolation and Boltzmann transport (11 atoms, 5 bands, 523 irreducible k-points): 8 s on 4 vCPUs (Intel Xeon).", "Together these used 30 vCPU-minutes."]}}